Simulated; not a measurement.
{"material": "P6/mmm MgB₂(10-11) on P6₃/mmc BN(0001)", "family": "metals on semiconductors and insulators", "design": {"substrate": "BN", "film": "MgB2", "fit": 1}, "method": "One abrupt interface between two stoichiometric slabs in vacuum, at 0 K, with the film strained to the substrate. Indices are on the axes of each space group's standard setting. Each crystal was relaxed beforehand in r²SCAN+rVV10 in VASP. The learned potential PET-MAD ranked its faces and endings, and with D3 chose the arrangement, and but for magnetic metals and some other magnets set the film's thinning and inner displacements and each slab's far face, which DFT holds as they are. r²SCAN+rVV10 in our DFT code (PAW, 480 eV, dipole correction) relaxed up to 6 Å on each side of the interface, and the same atoms of each slab alone, for up to three pairs of endings. The values are those of the pair with the highest work of separation less the cost of its two cuts, which is the potential's less what the bare slabs gain in DFT. Band edges are those of the unstrained bulk crystals in HSE06, plus any spin–orbit shift from r²SCAN in VASP, lined up by the atoms' potentials in each slab's middle, and followed to the interface along any field there.", "check_against_measurements": {"summary": "The barriers were compared with published measurements on 249 pairs, whatever face was measured and with a pair's two barriers related by its measured gap, and were 0.45 eV off for electrons and 0.53 for holes (root mean square), with the largest misses on wide gaps. Their differences between two substrates under one metal beat predicting none, though for electrons only narrowly without the gaps of over 5 eV, but those between two metals on one substrate didn't: they were 0.44 eV off against 0.38, though 70% of those measured at 0.2 eV or more had the right sign. The works were compared with those of 62 pairs, mostly from liquid drops on ceramics or glass and then raised by 28% (the median by which the solid metals' calculated surface energies exceed their liquids' measured surface tensions), and were 0.76 J/m² too high on average, most of all on nitrides, SiC and diamond, and their differences were worse than predicting none (1.04 against 0.54 J/m²). The dipole is unchecked. Where two metals' barriers were calculated to differ by 0.65 eV or more, the measured difference was typically a third of that, so a ranking of metals is the calculation's, and may not hold in real contacts. The 25 electron barriers that were calculated at 0.6 eV or less, with 1.5 eV or more for holes, were 0.5 eV too low on average. About a fifth of the library was added after this comparison: most of its magnets, ordered alloys and semimetals, every crystal of over 24 atoms, and those with Pr, Nd or a noble gas. Eleven electron barriers with those metals, seven of them Cr's, were then 0.77 eV off, or 0.43 without Cr on BN, which was 2.2 eV too low. Three more were stopped unfinished.", "properties": {"electron barrier": {"bar": "missed, with an error in a change of substrate of 0.63 eV, against a bar of 0.40 and 1.31 for predicting no change", "least_change_taken_as_resolved": "0.65 eV"}, "hole barrier": {"bar": "missed, with an error in a change of substrate of 0.80 eV, against a bar of 0.40 and 1.71 for predicting no change", "least_change_taken_as_resolved": "0.8 eV"}}, "failed": {"a barrier's change between two metals on one substrate": "an error of 0.44 eV, against a bar of 0.40 and 0.38 for predicting no change", "work of separation": "an error in a change of 1.04 J/m², against a bar of 0.45 and 0.54 for predicting no change"}}, "known_limit": "Against measurements of liquid metals on crystals with a gap, this method's works of separation did worse than predicting no change. They are those of ideal, clean faces, and can be many times the measured ones, above all on diamond, SiC and nitrides.", "warnings": ["Nothing tests how far the two crystals would react in time, or whether this interface could be grown. Other faces, endings or oxygen contents can give very different values."], "substrate": {"formula": "BN", "space_group": "P6_3/mmc", "lattice_lengths_A": [2.502, 2.502, 6.471], "face": "(0001)", "cells_in_the_ending": 1, "outer_planes_before_relaxing": "BN, BN at 3.2 Å", "on_the_relaxed_bare_face": "each element's outermost atom lies at a depth of 0.0 Å for B and 0.0 Å for N", "hse06_gap_eV": 5.52, "r2scan_rvv10_gap_without_spin_orbit_coupling_eV": 4.72, "spin_orbit_coupling_included": false, "bare_ionisation_energy_eV": 6.58, "bare_electron_affinity_eV": 1.07}, "film": {"formula": "MgB2", "space_group": "P6/mmm", "lattice_lengths_A": [3.068, 3.068, 3.491], "face": "(10-11)", "cells_in_the_ending": 1, "outer_planes_before_relaxing": "B, Mg at 0.4 Å, B at 0.7 Å, B at 2.1 Å", "on_the_relaxed_bare_face": "each element's outermost atom lies at a depth of 0.0 Å for B and 0.2 Å for Mg", "note": "The lattice lengths are the unstrained crystal's, and the bare levels the strained film's.", "bare_work_function_eV": 3.57}, "fit": "5 cells of MgB₂(10-11) on 12 of BN(0001), with [4-51-3] along [1-100], in 65.1 Å² and 234 atoms; the film is strained by −1.2% and −2.1% in the plane and +0.6% along its normal", "values": {"electron_barrier_eV": 1.94, "hole_barrier_eV": 3.58, "work_of_separation_J_per_m2": 0.4, "shortest_distance_across_A": 3.18, "interface_dipole_eV": 0.57}, "standard_errors": {}, "definitions": {"electron_barrier_eV": "The substrate's conduction edge less the Fermi level.", "hole_barrier_eV": "The Fermi level less the substrate's valence edge.", "work_of_separation_J_per_m2": "The energy to part the interface into two relaxed slabs, with the film still strained.", "shortest_distance_across_A": "The shortest distance between an atom of the substrate and one of the film.", "interface_dipole_eV": "How far joining raises the film's levels against the substrate's, from where a common vacuum level puts them."}, "search": ["the learned potential PET-MAD, with D3's dispersion, relaxed 32 placings, and has a work of separation of 0.34 J/m² for this one", "BN ends, before relaxing and in one cell of its face, in BN, BN at 3.2 Å", "MgB₂ ends, before relaxing and in one cell of its face, in B, Mg at 0.4 Å, B at 0.7 Å, B at 2.1 Å"], "other_endings": [], "bonding": "shortest distance across 3.18 Å (B–N, the film's atom first); contacts within 1.17 times their covalent radii and 0.7 Å of both atoms' shortest: none", "structure": {"cell_A": [[0.0, 8.668, 0.0], [-7.507, -4.334, 0.0], [0.0, 0.0, 44.8]], "symbols": "B N B N B N B N B N B N B N B N B N B N B N B N B N B N B N B N B N B N B N B N B N B N B N B N B N B N B N B N B N B N B N B N B N B N B N B N B N B N B N B N B N B N B N B N B N B N B N B N B N B N B N B N B N B N B N B N B N B N B N B N B N B N B N B N B N B N B N B N B N B N B N B N B Mg B B Mg B B Mg B B Mg B B Mg B B Mg B B Mg B B Mg B B Mg B B Mg B B Mg B B Mg B B Mg B B Mg B B Mg B B Mg B B Mg B B Mg B B Mg B B Mg B B Mg B B Mg B B Mg B B Mg B B Mg B B Mg B B Mg B B Mg B B Mg B B Mg B", "substrate_atoms": 144, "positions_from_the_learned_potential_A": [[-6.24, -0.72, 7.15], [-4.99, -1.44, 7.15], [-5.01, -1.45, 10.48], [-6.27, -0.73, 10.48], [-6.26, -0.72, 13.84], [-5.0, -1.44, 13.84], [-5.0, -1.44, 17.08], [-6.26, -0.72, 17.08], [-6.25, -0.71, 20.43], [-5.0, -1.43, 20.42], [-5.02, -1.41, 23.72], [-6.27, -0.69, 23.73], [-3.74, -0.72, 7.15], [-2.49, 7.22, 7.15], [-2.51, 7.21, 10.48], [-3.76, -0.73, 10.48], [-3.75, -0.72, 13.84], [-2.5, -1.44, 13.84], [-2.5, -1.44, 17.08], [-3.75, -0.72, 17.08], [-3.75, -0.71, 20.42], [-2.5, -1.43, 20.43], [-2.52, -1.41, 23.75], [-3.77, -0.69, 23.73], [-4.99, 1.44, 7.15], [-3.74, 0.72, 7.15], [-3.76, 0.71, 10.48], [-5.01, 1.44, 10.48], [-5.0, 1.44, 13.84], [-3.75, 0.72, 13.84], [-3.75, 0.72, 17.08], [-5.0, 1.44, 17.08], [-5.0, 1.46, 20.43], [-3.75, 0.74, 20.42], [-3.78, 0.76, 23.72], [-5.02, 1.48, 23.73], [-6.24, 3.61, 7.15], [-4.99, 2.89, 7.15], [-5.01, 2.88, 10.48], [-6.27, 3.6, 10.48], [-6.26, 3.61, 13.84], [-5.0, 2.89, 13.84], [-5.0, 2.89, 17.08], [-6.26, 3.61, 17.08], [-6.25, 3.63, 20.43], [-5.0, 2.9, 20.43], [-5.02, 2.92, 23.8], [-6.27, 3.65, 23.9], [-2.49, 1.44, 7.15], [-1.23, 0.72, 7.15], [-1.26, 0.71, 10.48], [-2.51, 1.44, 10.48], [-2.5, 1.44, 13.84], [-1.25, 0.72, 13.84], [-1.25, 0.72, 17.08], [-2.5, 1.44, 17.08], [-2.5, 1.46, 20.42], [-1.25, 0.74, 20.43], [-1.26, 0.75, 23.76], [-2.52, 1.47, 23.77], [-3.74, 3.61, 7.15], [-2.49, 2.89, 7.15], [-2.51, 2.88, 10.48], [-3.76, 3.6, 10.48], [-3.75, 3.61, 13.84], [-2.5, 2.89, 13.84], [-2.5, 2.89, 17.08], [-3.75, 3.61, 17.08], [-3.75, 3.62, 20.43], [-2.5, 2.9, 20.43], [-2.52, 2.92, 23.79], [-3.77, 3.64, 23.74], [-4.99, 5.78, 7.15], [-3.74, 5.06, 7.15], [-3.76, 5.05, 10.48], [-5.01, 5.77, 10.48], [-5.0, 5.78, 13.84], [-3.75, 5.06, 13.84], [-3.75, 5.06, 17.08], [-5.0, 5.78, 17.08], [-5.0, -2.88, 20.42], [-3.75, 5.07, 20.43], [-3.77, 5.09, 23.76], [-5.02, -2.85, 23.76], [-7.49, -2.89, 7.15], [-6.24, 5.06, 7.15], [-6.27, 5.05, 10.48], [-0.01, 1.44, 10.48], [-7.51, -2.89, 13.84], [-6.26, -3.61, 13.84], [-6.26, -3.61, 17.08], [-7.51, -2.89, 17.08], [-7.5, -2.88, 20.43], [-6.25, -3.6, 20.43], [-6.27, -3.57, 23.79], [-0.02, 1.48, 23.74], [-1.23, 3.61, 7.15], [-7.49, -1.44, 7.15], [-0.01, 2.88, 10.48], [-1.26, 3.6, 10.48], [-1.25, 3.61, 13.84], [0.0, 2.89, 13.84], [0.0, 2.89, 17.08], [-1.25, 3.61, 17.08], [-1.25, 3.63, 20.43], [-7.5, -1.43, 20.43], [-0.01, 2.92, 23.8], [-1.27, 3.64, 23.91], [-2.49, 5.78, 7.15], [-1.23, 5.06, 7.15], [-1.26, 5.05, 10.48], [-2.51, 5.77, 10.48], [-2.5, 5.78, 13.84], [-1.25, 5.06, 13.84], [-1.25, 5.06, 17.08], [-2.5, 5.78, 17.08], [-2.5, 5.79, 20.43], [-1.25, 5.07, 20.43], [-1.27, 5.09, 23.89], [-2.52, 5.81, 23.77], [-7.49, 1.44, 7.15], [-6.24, 0.72, 7.15], [-6.27, 0.71, 10.48], [-0.01, 5.77, 10.48], [0.0, 5.78, 13.84], [-6.26, 0.72, 13.84], [-6.26, 0.72, 17.08], [0.0, 5.78, 17.08], [-7.5, 1.46, 20.43], [-6.25, 0.74, 20.43], [-6.27, 0.75, 23.83], [-0.02, 5.81, 23.98], [-1.23, 7.95, 7.15], [-7.49, 2.89, 7.15], [-0.01, 7.21, 10.48], [-1.26, 7.94, 10.48], [-1.25, 7.95, 13.84], [0.0, 7.22, 13.84], [0.0, 7.22, 17.08], [-1.25, 7.95, 17.08], [-1.25, -0.71, 20.43], [-7.5, 2.9, 20.43], [-0.02, 7.26, 23.89], [-1.27, -0.69, 23.77], [-2.2, 5.37, 37.65], [-4.65, 5.04, 37.51], [-2.55, 3.83, 37.28], [-1.63, 3.3, 35.72], [-2.57, 5.57, 35.28], [-4.98, 5.23, 35.03], [-4.07, 4.71, 33.6], [-1.95, 3.48, 33.23], [-2.86, 5.74, 32.9], [-1.94, 5.21, 31.48], [-4.34, 4.86, 31.15], [-2.23, 3.64, 30.79], [-4.32, -2.09, 29.36], [-2.22, 5.37, 29.1], [-4.66, 5.04, 28.68], [-3.74, 4.52, 27.12], [-4.67, -1.89, 26.87], [-2.6, 5.6, 26.73], [-3.7, 2.77, 37.65], [-6.15, 2.44, 37.51], [-4.05, 1.23, 37.28], [-3.13, 0.7, 35.72], [-4.07, 2.97, 35.28], [-6.48, 2.63, 35.03], [-5.57, 2.11, 33.6], [-3.46, 0.88, 33.23], [-4.36, 3.14, 32.9], [-3.45, 2.61, 31.48], [-5.84, 2.26, 31.15], [-3.73, 1.04, 30.79], [-5.82, 3.98, 29.35], [-3.72, 2.77, 29.1], [-6.17, 2.44, 28.67], [-5.23, 1.91, 27.11], [-6.17, 4.17, 26.79], [-4.09, 2.99, 26.74], [-5.21, 0.17, 37.65], [-0.14, 4.17, 37.51], [-5.55, -1.37, 37.28], [-4.63, -1.9, 35.72], [-5.57, 0.37, 35.28], [-0.48, 4.36, 35.03], [-7.08, -0.49, 33.6], [-4.96, -1.72, 33.23], [-5.86, 0.54, 32.9], [-4.95, 0.01, 31.48], [-7.35, -0.34, 31.15], [-5.24, -1.56, 30.79], [-7.32, 1.38, 29.35], [-5.22, 0.17, 29.11], [-0.16, 4.18, 28.67], [-6.74, -0.69, 27.11], [-0.16, 5.91, 26.77], [-5.59, 0.38, 26.75], [-0.7, 7.97, 37.65], [-3.14, -1.03, 37.51], [-1.05, 6.43, 37.28], [-0.13, 5.9, 35.72], [-1.07, -0.49, 35.28], [-3.48, -0.84, 35.03], [-2.57, -1.36, 33.6], [-0.45, 6.09, 33.23], [-1.36, -0.33, 32.9], [-0.44, 7.81, 31.48], [-2.84, -1.21, 31.15], [-0.73, 6.24, 30.78], [-2.81, 0.51, 29.36], [-0.72, 7.97, 29.1], [-3.15, -1.03, 28.69], [-2.25, 7.12, 27.13], [-3.16, 0.72, 26.87], [-1.11, -0.48, 26.73], [-6.71, -2.44, 37.65], [-1.64, 1.57, 37.51], [-7.06, -3.97, 37.28], [-6.13, 4.16, 35.72], [-7.07, -2.23, 35.28], [-1.98, 1.76, 35.03], [-1.07, 1.24, 33.6], [-6.46, 4.35, 33.23], [-7.36, -2.06, 32.9], [-6.45, -2.59, 31.48], [-1.34, 1.39, 31.15], [-6.74, 4.51, 30.79], [-1.32, 3.11, 29.35], [-6.72, -2.44, 29.1], [-1.66, 1.57, 28.68], [-0.74, 1.05, 27.12], [-1.65, 3.32, 26.79], [-7.1, -2.22, 26.74]], "relaxed_positions_A": [[-6.24, -0.72, 7.15], [-4.99, -1.44, 7.15], [-5.01, -1.45, 10.48], [-6.27, -0.73, 10.48], [-6.26, -0.72, 13.84], [-5.0, -1.44, 13.84], [-5.0, -1.44, 17.08], [-6.26, -0.72, 17.08], [-6.27, -0.7, 20.35], [-5.02, -1.42, 20.35], [-5.06, -1.39, 23.59], [-6.31, -0.67, 23.58], [-3.74, -0.72, 7.15], [-2.49, 7.22, 7.15], [-2.51, 7.21, 10.48], [-3.76, -0.73, 10.48], [-3.75, -0.72, 13.84], [-2.5, -1.44, 13.84], [-2.5, -1.44, 17.08], [-3.75, -0.72, 17.08], [-3.76, -0.7, 20.35], [-2.51, -1.42, 20.35], [-2.55, -1.4, 23.62], [-3.81, -0.68, 23.6], [-4.99, 1.44, 7.15], [-3.74, 0.72, 7.15], [-3.76, 0.71, 10.48], [-5.01, 1.44, 10.48], [-5.0, 1.44, 13.84], [-3.75, 0.72, 13.84], [-3.75, 0.72, 17.08], [-5.0, 1.44, 17.08], [-5.02, 1.47, 20.35], [-3.76, 0.75, 20.35], [-3.81, 0.77, 23.59], [-5.06, 1.49, 23.58], [-6.24, 3.61, 7.15], [-4.99, 2.89, 7.15], [-5.01, 2.88, 10.48], [-6.27, 3.6, 10.48], [-6.26, 3.61, 13.84], [-5.0, 2.89, 13.84], [-5.0, 2.89, 17.08], [-6.26, 3.61, 17.08], [-6.27, 3.63, 20.35], [-5.02, 2.91, 20.35], [-5.06, 2.94, 23.63], [-6.31, 3.66, 23.69], [-2.49, 1.44, 7.15], [-1.23, 0.72, 7.15], [-1.26, 0.71, 10.48], [-2.51, 1.44, 10.48], [-2.5, 1.44, 13.84], [-1.25, 0.72, 13.84], [-1.25, 0.72, 17.08], [-2.5, 1.44, 17.08], [-2.51, 1.47, 20.35], [-1.26, 0.75, 20.35], [-1.3, 0.77, 23.62], [-2.56, 1.49, 23.63], [-3.74, 3.61, 7.15], [-2.49, 2.89, 7.15], [-2.51, 2.88, 10.48], [-3.76, 3.6, 10.48], [-3.75, 3.61, 13.84], [-2.5, 2.89, 13.84], [-2.5, 2.89, 17.08], [-3.75, 3.61, 17.08], [-3.76, 3.64, 20.35], [-2.51, 2.91, 20.35], [-2.56, 2.94, 23.64], [-3.81, 3.66, 23.6], [-4.99, 5.78, 7.15], [-3.74, 5.06, 7.15], [-3.76, 5.05, 10.48], [-5.01, 5.77, 10.48], [-5.0, 5.78, 13.84], [-3.75, 5.06, 13.84], [-3.75, 5.06, 17.08], [-5.0, 5.78, 17.08], [-5.02, -2.87, 20.35], [-3.76, 5.08, 20.35], [-3.81, 5.1, 23.62], [-5.06, -2.84, 23.62], [-7.49, -2.89, 7.15], [-6.24, 5.06, 7.15], [-6.27, 5.05, 10.48], [-0.01, 1.44, 10.48], [-7.51, -2.89, 13.84], [-6.26, -3.61, 13.84], [-6.26, -3.61, 17.08], [-7.51, -2.89, 17.08], [-7.52, -2.87, 20.35], [-6.27, -3.59, 20.35], [-6.31, -3.56, 23.63], [-0.05, 1.49, 23.6], [-1.23, 3.61, 7.15], [-7.49, -1.44, 7.15], [-0.01, 2.88, 10.48], [-1.26, 3.6, 10.48], [-1.25, 3.61, 13.84], [0.0, 2.89, 13.84], [0.0, 2.89, 17.08], [-1.25, 3.61, 17.08], [-1.26, 3.63, 20.35], [-7.52, -1.42, 20.35], [-0.05, 2.94, 23.64], [-1.31, 3.66, 23.69], [-2.49, 5.78, 7.15], [-1.23, 5.06, 7.15], [-1.26, 5.05, 10.48], [-2.51, 5.77, 10.48], [-2.5, 5.78, 13.84], [-1.25, 5.06, 13.84], [-1.25, 5.06, 17.08], [-2.5, 5.78, 17.08], [-2.51, 5.8, 20.35], [-1.26, 5.08, 20.36], [-1.31, 5.1, 23.69], [-2.56, 5.83, 23.62], [-7.49, 1.44, 7.15], [-6.24, 0.72, 7.15], [-6.27, 0.71, 10.48], [-0.01, 5.77, 10.48], [0.0, 5.78, 13.84], [-6.26, 0.72, 13.84], [-6.26, 0.72, 17.08], [0.0, 5.78, 17.08], [-7.52, 1.47, 20.35], [-6.27, 0.75, 20.35], [-6.31, 0.77, 23.64], [-0.05, 5.83, 23.73], [-1.23, 7.95, 7.15], [-7.49, 2.89, 7.15], [-0.01, 7.21, 10.48], [-1.26, 7.94, 10.48], [-1.25, 7.95, 13.84], [0.0, 7.22, 13.84], [0.0, 7.22, 17.08], [-1.25, 7.95, 17.08], [-1.26, -0.7, 20.35], [-7.52, 2.91, 20.36], [-0.06, 7.28, 23.69], [-1.3, -0.67, 23.62], [-2.14, 5.33, 37.78], [-4.58, 5.0, 37.64], [-2.49, 3.8, 37.41], [-1.57, 3.26, 35.85], [-2.51, 5.54, 35.41], [-4.92, 5.19, 35.16], [-4.01, 4.67, 33.73], [-1.89, 3.45, 33.36], [-2.8, 5.7, 33.03], [-1.88, 5.17, 31.61], [-4.29, 4.83, 31.25], [-2.18, 3.61, 30.89], [-4.28, -2.11, 29.43], [-2.19, 5.35, 29.18], [-4.62, 5.02, 28.78], [-3.74, 4.51, 27.15], [-4.67, -1.89, 26.99], [-2.62, 5.6, 26.79], [-3.64, 2.73, 37.78], [-6.09, 2.4, 37.64], [-3.99, 1.2, 37.41], [-3.07, 0.66, 35.85], [-4.01, 2.94, 35.41], [-6.42, 2.59, 35.16], [-5.51, 2.07, 33.73], [-3.39, 0.85, 33.36], [-4.3, 3.1, 33.03], [-3.38, 2.57, 31.61], [-5.79, 2.23, 31.25], [-3.69, 1.01, 30.89], [-5.78, 3.95, 29.43], [-3.69, 2.75, 29.18], [-6.13, 2.42, 28.78], [-5.23, 1.91, 27.15], [-6.17, 4.17, 26.96], [-4.11, 3.0, 26.8], [-5.14, 0.13, 37.78], [-0.08, 4.14, 37.64], [-5.49, -1.4, 37.41], [-4.57, -1.94, 35.85], [-5.51, 0.34, 35.41], [-0.41, 4.33, 35.16], [-7.01, -0.53, 33.73], [-4.9, -1.75, 33.36], [-5.8, 0.5, 33.03], [-4.89, -0.03, 31.61], [-7.29, -0.37, 31.25], [-5.19, -1.59, 30.89], [-7.28, 1.35, 29.43], [-5.19, 0.15, 29.19], [-0.12, 4.16, 28.78], [-6.73, -0.69, 27.16], [-0.16, 5.91, 26.95], [-5.61, 0.39, 26.81], [-0.64, 7.93, 37.78], [-3.08, -1.06, 37.64], [-0.99, 6.4, 37.41], [-0.07, 5.86, 35.85], [-1.0, -0.53, 35.41], [-3.42, -0.87, 35.16], [-2.51, -1.4, 33.73], [-0.39, 6.05, 33.36], [-1.3, -0.37, 33.03], [-0.38, 7.77, 31.61], [-2.79, -1.24, 31.26], [-0.68, 6.22, 30.89], [-2.77, 0.49, 29.43], [-0.69, 7.95, 29.18], [-3.12, -1.05, 28.79], [-2.24, 7.11, 27.16], [-3.16, 0.71, 26.99], [-1.12, -0.47, 26.79], [-6.65, -2.47, 37.78], [-1.58, 1.54, 37.64], [-6.99, -4.0, 37.41], [-6.07, 4.13, 35.85], [-7.01, -2.27, 35.41], [-1.92, 1.73, 35.16], [-1.01, 1.2, 33.73], [-6.4, 4.31, 33.36], [-7.3, -2.1, 33.03], [-6.39, -2.63, 31.61], [-1.28, 1.36, 31.25], [-6.69, 4.48, 30.89], [-1.27, 3.09, 29.43], [-6.69, -2.45, 29.18], [-1.62, 1.55, 28.78], [-0.73, 1.04, 27.15], [-1.66, 3.32, 26.96], [-7.12, -2.21, 26.8]], "largest_force_eV_per_A": 0.067}, "run_times": ["structure search with the learned potential PET-MAD and D3 (234 atoms): 842 s on 16 vCPUs (AMD EPYC).", "r²SCAN+rVV10 potentials and edges of a bulk crystal in our DFT code (4 atoms): 3 s on 16 vCPUs (AMD EPYC).", "HSE06 band edges of a bulk crystal in our DFT code (4 atoms): 4 s on 16 vCPUs (AMD EPYC).", "r²SCAN+rVV10 relaxation of a slab in our DFT code, 3 runs (90 to 234 atoms): 67 to 313 s each on 16 vCPUs (AMD EPYC, Intel Xeon).", "r²SCAN+rVV10 single point of a slab in our DFT code, 3 runs (90 to 234 atoms): 54 to 164 s each on 16 vCPUs (AMD EPYC, Intel Xeon)."]}